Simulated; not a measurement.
{"reaction": "HfI4 + (CH3)2NNH2 → Hf(CH3N(CH3)NH)I3 + HI", "what": "Protolysis in the gas: the CH3N(CH3)NH of (CH3)2NNH2 takes the place of I on Hf, and that leaves with its H.", "about": "One reaction of two uncharged molecules in the gas. The first is a precursor for atomic layer or chemical vapour deposition, a fragment of one or the product of its earlier exchanges, and the other a co-reactant, etchant, by-product or radical that it may meet. Such reactions run where doses overlap, and are only analogues of those on a surface. The reaction was listed by rule, so the same pair may react faster in another way, and its molecules may never have been made. Each is taken as a monomer, though some, such as BH3 and many of Al's, dimerise. Formulas show which atoms are joined, and no multiple bonds.", "method": {"program": "PySCF 2.15.1, in Gaussian basis sets with density fitting. Elements beyond Kr have scalar-relativistic core potentials, and lighter ones no relativity.", "search": "The learned potential OrbMol-v2 searched each molecule's shapes, conformers and spins. It sought the path from random guesses with the bonds half made, and by drawing the free molecules together, and followed each saddle down on both sides. Isomers of one complex are taken to interconvert freely.", "structures": "The lowest few forms of each molecule and the lowest path's saddles were relaxed in ωB97X-D3(BJ), in def2-TZVP with def2-SVP on C and H. So were that path's intermediates, and the reactants' complex and the deepest one where the potential binds them by over 34 kJ/mol, in one whole spin. That functional also gave the harmonic vibrations (by finite differences), the dipoles, the Mayer bond orders and the Hirshfeld charges, whose free atoms are spherical, spin-restricted Hartree–Fock ones.", "energies": "Single points on those structures in def2-TZVPD, with no counterpoise correction. ωB97M-V is the main method, and each molecule has the spin that is lowest in it. Open shells are unrestricted, and so is a singlet saddle, pair's complex or molecule with a partly filled d shell, where ωB97X-D3(BJ) finds that lower. Those states were tested for stability only in that functional, from which the others start. The d⁰ molecules of Cr, Ru and Os were tested too, unless a doubt says otherwise, but are taken as open shells only where all four functionals prefer that by 8 kJ/mol or more, since exact exchange favours it. Other singlet molecules are restricted and untested. r²SCAN has no exact exchange, and usually puts barriers too low. Spin–orbit coupling is left out, but for the levels of free O, OH and halogen atoms, which are from separate first-order PBE0 runs in our DFT code.", "thermal_terms": "Ideal gases at 1 bar, of rigid rotors with unscaled harmonic vibrations, each in one conformer. The entropy of modes under about 100 cm⁻¹ is damped by Grimme's formula. All the methods share these terms.", "rates": "Transition-state theory from the free reactants over each saddle, with Eckart's tunnelling. That is in series with their meeting, as hard spheres 5 Å across, and with the products' parting, by detailed balance with such a meeting (or for a single product, with its falling apart at kT/h). They're forward rates, in the limit of high pressure, with any complex in a steady state. An error of 10 kJ/mol changes one eightfold at 300 °C. The shared entropies' error can be tenfold too, and isn't in the spread."}, "known_errors": ["Against measurements on small molecules, ωB97M-V missed three of our five marks. Its reaction enthalpies are off by 7 kJ/mol on average (8%) in 27 cases with no transition metal, which passed, and by 20 (24%) in 14 with one, which missed. Its 16 rates of abstraction are off threefold on average, which passed. Its 12 other rates are off twentyfold, and their changes between like cases by 106%, which missed. The worst are its only two of transition metals: Ti(NMe2)4 with NH3 is ten million times too slow, for no known reason, and Fe(CO)4 with H2, which changes spin, 20,000 times too fast. Its 20 activation energies are off by 7 kJ/mol (42%), which missed. In that order CCSD(T), which lacks that Ti case, is off by 6%, 16%, elevenfold, eightfold and 21%. Four more cases have no calculated rate. Nearly all the rates are of silanes and germanes, and none is of Mo, W, Ru, Rh or Ir, nor of an exchange between centres, a silylation, an addition to an oxo or a transfer of O.", "In 47 random cases with a rate, most of them small, a separate search from other random starts gave one over ten times higher in 1 (2%), by 300,000 times, and over ten times lower in 2.", "DFT refines only the potential's lowest saddle for a stage, unless that fails. "], "molecules": {"HfI4": {"spin": "singlet", "reacting_bonds": ["Hf–I 2.64 Å, order 1.26"], "charges_e": ["Hf +0.39"], "dipole_D": 0.0, "symmetry_number": 12}, "(CH3)2NNH2": {"spin": "singlet", "reacting_bonds": ["H–N 1.01 Å, order 0.99"], "dipole_D": 1.7, "symmetry_number": 1}, "Hf(CH3N(CH3)NH)I3": {"spin": "singlet", "reacting_bonds": ["Hf–N 1.99 Å, order 1.07; summed over that group's 2 donor atoms, 1.45"], "charges_e": ["Hf +0.46"], "dipole_D": 5.94, "symmetry_number": 1}, "HI": {"spin": "singlet", "reacting_bonds": ["H–I 1.61 Å, order 0.99"], "dipole_D": 0.51, "symmetry_number": 1}}, "reaction_enthalpy_at_298_K_kJ_mol": {"ωB97M-V": -15.7, "PW6B95-D3(BJ)": -2.8, "PBE0-D3(BJ)": -1.4, "r²SCAN-D4": -3.5, "range": "14.3 kJ/mol, of values near zero", "signs": "too near zero to tell"}, "of_which_zero_point_kJ_mol": -14.5, "reaction_entropy_at_298_K_J_mol_K": -15.9, "ωB97M-V_reaction_free_energy_at_1_bar_kJ_mol": {"100 °C": -9.7, "200 °C": -8.2, "300 °C": -7.0, "400 °C": -6.0}, "paths": [{"whole_spin": "singlet", "tries": 128, "path": "The lowest found. A lower one may exist.", "stages": [{"saddle_between": "the reactants' complex and an intermediate that of the reacting bonds has only the old H–N and the new Hf–N, by descents in DFT", "imaginary_mode_cm-1": "51i", "enthalpy_over_the_free_reactants_at_298_K_kJ_mol": {"ωB97M-V": -0.9, "PW6B95-D3(BJ)": 4.1, "PBE0-D3(BJ)": -6.0, "r²SCAN-D4": -1.0, "range": "10.1 kJ/mol, of values near zero", "signs": "differ"}, "of_which_zero_point_kJ_mol": 2.4, "entropy_at_298_K_J_mol_K": -181.3, "parting": ["Hf–I 4.27 Å, order 0.12", "H–N 1.09 Å, order 0.74"], "forming": ["Hf–N 2.21 Å, order 0.57; summed over that group's 2 donor atoms, 1.07", "H–I 2.18 Å, order 0.44"], "charge_on_the_first_reactants_atoms_e": -0.4, "structure_Å": "Hf 0.00 0.00 0.00; I 1.36 0.99 2.09; I -0.79 2.09 -1.36; I -4.25 0.10 -0.38; I 1.82 -1.28 -1.44; C -2.13 -1.00 2.40; H -2.78 -0.22 1.97; H -1.61 -0.62 3.29; H -2.73 -1.88 2.64; N -1.08 -1.35 1.42; C -0.20 -2.43 1.90; H -0.78 -3.35 2.05; H 0.60 -2.61 1.17; H 0.26 -2.11 2.84; N -1.53 -1.60 0.08; H -2.51 -1.18 -0.09; H -1.50 -2.58 -0.18"}, {"imaginary_mode_cm-1": "552i", "enthalpy_over_the_free_reactants_at_298_K_kJ_mol": {"ωB97M-V": -9.6, "PW6B95-D3(BJ)": -4.7, "PBE0-D3(BJ)": -17.6, "r²SCAN-D4": -19.4, "range": "14.7 kJ/mol, 115% of their mean size", "signs": "agree"}, "of_which_zero_point_kJ_mol": -12.9, "entropy_at_298_K_J_mol_K": -166.8, "parting": ["Hf–I 4.72 Å, order 0.03", "H–N 1.44 Å, order 0.25"], "forming": ["Hf–N 2.11 Å, order 0.74; summed over that group's 2 donor atoms, 1.29", "H–I 1.78 Å, order 0.76"], "charge_on_the_first_reactants_atoms_e": -0.27, "structure_Å": "Hf 0.00 0.00 0.00; I 1.32 -0.38 2.32; I -1.41 3.85 -2.34; I 1.76 0.82 -1.79; I -1.15 -2.34 -0.58; C -0.66 2.93 1.23; H 0.05 3.20 0.43; H -0.14 2.93 2.20; H -1.48 3.67 1.23; N -1.18 1.58 0.99; C -2.12 1.11 2.01; H -3.04 1.73 1.99; H -2.39 0.06 1.82; H -1.64 1.18 2.99; N -1.61 1.33 -0.36; H -1.46 2.44 -1.25; H -2.60 1.15 -0.41"}], "lowest_complexes_found": [{"what": "the reactants' complex", "enthalpy_over_the_free_reactants_at_298_K_kJ_mol": {"ωB97M-V": -106.3, "PW6B95-D3(BJ)": -102.5, "PBE0-D3(BJ)": -100.6, "r²SCAN-D4": -87.9, "range": "18.4 kJ/mol, 19% of their mean size", "signs": "agree"}, "entropy_at_298_K_J_mol_K": -174.9, "parting": ["Hf–I 2.75 Å, order 0.98", "H–N 1.02 Å, order 0.94"], "forming": ["Hf–N 2.35 Å, order 0.39; summed over that group's 2 donor atoms, 0.73", "H–I 3.00 Å, order 0.00"], "charge_on_the_first_reactants_atoms_e": -0.38}, {"what": "an intermediate that of the reacting bonds has only the old H–N and the new Hf–N", "enthalpy_over_the_free_reactants_at_298_K_kJ_mol": {"ωB97M-V": -7.0, "PW6B95-D3(BJ)": -1.3, "PBE0-D3(BJ)": -13.3, "r²SCAN-D4": -11.8, "range": "12.0 kJ/mol, 144% of their mean size", "signs": "too near zero to tell"}, "entropy_at_298_K_J_mol_K": -162.1, "parting": ["Hf–I 4.77 Å, order 0.03", "H–N 1.11 Å, order 0.67"], "forming": ["Hf–N 2.18 Å, order 0.60; summed over that group's 2 donor atoms, 1.16", "H–I 2.11 Å, order 0.54"], "charge_on_the_first_reactants_atoms_e": -0.42}]}], "rates": {"°C": [100, 200, 300, 400], "log10_rate_constant_cm3_per_molecule_and_s": {"ωB97M-V": [-15.8, -15.7, -15.6, -15.5], "PW6B95-D3(BJ)": [-16.5, -16.3, -16.1, -15.9], "PBE0-D3(BJ)": [-15.1, -15.1, -15.1, -15.1], "r²SCAN-D4": [-15.8, -15.7, -15.6, -15.5], "range": [1.4, 1.2, 1.0, 0.8]}, "ωB97M-V_log10_chance_per_collision": [-6.3, -6.2, -6.2, -6.1], "ωB97M-V_limited_at_300_°C_by": "a saddle", "ωB97M-V_tunnelling_factor_at_the_highest_saddle": [1.0, 1.0, 1.0, 1.0]}, "run_times": ["search over shapes, conformers and spins, with the learned potential OrbMol-v2, 4 runs (2 to 15 atoms): 7 to 44 s each on 4 vCPUs (AMD EPYC, Intel Xeon).", "ωB97X-D3(BJ) relaxations and vibrations, and single points in four functionals, in PySCF (5 atoms): 308 s on 8 vCPUs (AMD EPYC).", "ωB97X-D3(BJ) relaxations and vibrations, and single points in four functionals, in PySCF, 2 runs (2 to 12 atoms): 11 to 291 s each on 4 vCPUs (AMD EPYC).", "ωB97X-D3(BJ) relaxations and vibrations, and single points in four functionals, in PySCF (15 atoms): 1,449 s on 16 vCPUs (AMD EPYC).", "search for a reaction's path, with the learned potential OrbMol-v2, 2 runs (17 atoms): 425 to 496 s each on 16 vCPUs (AMD EPYC).", "ωB97X-D3(BJ) saddle search and vibrations, and single points in four functionals, in PySCF, 2 runs (17 atoms): 1,791 to 4,869 s each on 16 vCPUs (AMD EPYC, Intel Xeon).", "ωB97X-D3(BJ) relaxation of a complex, its vibrations, and single points in four functionals, in PySCF, 2 runs (17 atoms): 2,611 to 3,952 s each on 16 vCPUs (AMD EPYC, Intel Xeon)."]}